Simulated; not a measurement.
{"reaction": "MoO2Cl2 + SiH3N(CH3)2 → MoO(N(CH3)2)(SiH3O)Cl2", "what": "Addition in the gas: the Si–N(CH3)2 bond of SiH3N(CH3)2 adds across Mo=O, with N(CH3)2 going to Mo.", "about": "One reaction of two uncharged molecules in the gas. The first is a precursor for atomic layer or chemical vapour deposition, a fragment of one or the product of its earlier exchanges, and the other a co-reactant, etchant, by-product or radical that it may meet. Such reactions run where doses overlap, and are only analogues of those on a surface. The reaction was listed by rule, so the same pair may react faster in another way, and its molecules may never have been made. Each is taken as a monomer, though some, such as BH3 and many of Al's, dimerise. Formulas show which atoms are joined, and no multiple bonds.", "method": {"program": "PySCF 2.15.1, in Gaussian basis sets with density fitting. Elements beyond Kr have scalar-relativistic core potentials, and lighter ones no relativity.", "search": "The learned potential OrbMol-v2 searched each molecule's shapes, conformers and spins. It sought the path from random guesses with the bonds half made, and by drawing the free molecules together, and followed each saddle down on both sides. Isomers of one complex are taken to interconvert freely.", "structures": "The lowest few forms of each molecule and the lowest path's saddles were relaxed in ωB97X-D3(BJ), in def2-TZVP with def2-SVP on C and H. So were that path's intermediates, and the reactants' complex and the deepest one where the potential binds them by over 34 kJ/mol, in one whole spin. That functional also gave the harmonic vibrations (by finite differences), the dipoles, the Mayer bond orders and the Hirshfeld charges, whose free atoms are spherical, spin-restricted Hartree–Fock ones.", "energies": "Single points on those structures in def2-TZVPD, with no counterpoise correction. ωB97M-V is the main method, and each molecule has the spin that is lowest in it. Open shells are unrestricted, and so is a singlet saddle, pair's complex or molecule with a partly filled d shell, where ωB97X-D3(BJ) finds that lower. Those states were tested for stability only in that functional, from which the others start. The d⁰ molecules of Cr, Ru and Os were tested too, unless a doubt says otherwise, but are taken as open shells only where all four functionals prefer that by 8 kJ/mol or more, since exact exchange favours it. Other singlet molecules are restricted and untested. r²SCAN has no exact exchange, and usually puts barriers too low. Spin–orbit coupling is left out, but for the levels of free O, OH and halogen atoms, which are from separate first-order PBE0 runs in our DFT code.", "CCSD(T)": "On restricted Hartree–Fock orbitals with a frozen core, in def2-TZVPP, plus MP2's change on going to def2-QZVPP. It isn't extrapolated to a complete basis. Transition metals' outer s and p shells, and the d shells of Ga to Br and In to I, are correlated in these valence bases with no counterpoise correction, which overbinds their saddles and complexes (by up to 26 kJ/mol, or 39%, in a few tests in MP2).", "thermal_terms": "Ideal gases at 1 bar, of rigid rotors with unscaled harmonic vibrations, each in one conformer. The entropy of modes under about 100 cm⁻¹ is damped by Grimme's formula. All the methods share these terms.", "rates": "Transition-state theory from the free reactants over each saddle, with Eckart's tunnelling. That is in series with their meeting, as hard spheres 5 Å across, and with the products' parting, by detailed balance with such a meeting (or for a single product, with its falling apart at kT/h). They're forward rates, in the limit of high pressure, with any complex in a steady state. An error of 10 kJ/mol changes one eightfold at 300 °C. The shared entropies' error can be tenfold too, and isn't in the spread."}, "known_errors": ["Against measurements on small molecules, ωB97M-V missed three of our five marks. Its reaction enthalpies are off by 7 kJ/mol on average (8%) in 27 cases with no transition metal, which passed, and by 20 (24%) in 14 with one, which missed. Its 16 rates of abstraction are off threefold on average, which passed. Its 12 other rates are off twentyfold, and their changes between like cases by 106%, which missed. The worst are its only two of transition metals: Ti(NMe2)4 with NH3 is ten million times too slow, for no known reason, and Fe(CO)4 with H2, which changes spin, 20,000 times too fast. Its 20 activation energies are off by 7 kJ/mol (42%), which missed. In that order CCSD(T), which lacks that Ti case, is off by 6%, 16%, elevenfold, eightfold and 21%. Four more cases have no calculated rate. Nearly all the rates are of silanes and germanes, and none is of Mo, W, Ru, Rh or Ir, nor of an exchange between centres, a silylation, an addition to an oxo or a transfer of O.", "In 47 random cases with a rate, most of them small, a separate search from other random starts gave one over ten times higher in 1 (2%), by 300,000 times, and over ten times lower in 2.", "DFT refines only the potential's lowest saddle for a stage, unless that fails. "], "molecules": {"MoO2Cl2": {"spin": "singlet", "charges_e": ["Mo +0.89"], "dipole_D": 1.02, "symmetry_number": 2}, "SiH3N(CH3)2": {"spin": "singlet", "reacting_bonds": ["Si–N 1.72 Å, order 1.11"], "charges_e": ["Si +0.34"], "dipole_D": 1.06, "symmetry_number": 1}, "MoO(N(CH3)2)(SiH3O)Cl2": {"spin": "singlet", "reacting_bonds": ["Mo–N 1.88 Å, order 1.23", "Si–O 1.65 Å, order 1.01"], "charges_e": ["Mo +0.88", "Si +0.36"], "dipole_D": 4.72, "symmetry_number": 1}}, "the_parted_bond_in_the_product": "Si–N 4.52 Å, order 0.00", "reaction_enthalpy_at_298_K_kJ_mol": {"ωB97M-V": -75.3, "PW6B95-D3(BJ)": -81.2, "PBE0-D3(BJ)": -81.2, "r²SCAN-D4": -85.8, "CCSD(T)": -81.9, "range": "10.5 kJ/mol, 13% of their mean size", "signs": "agree"}, "of_which_zero_point_kJ_mol": 4.7, "reaction_entropy_at_298_K_J_mol_K": -164.2, "ωB97M-V_reaction_free_energy_at_1_bar_kJ_mol": {"100 °C": -12.8, "200 °C": 5.2, "300 °C": 23.2, "400 °C": 41.2}, "paths": [{"whole_spin": "singlet", "tries": 128, "path": "The lowest found. A lower one may exist.", "stages": [{"saddle_between": "the reactants' complex and the product, by descents on the potential, whose saddle is like this one", "imaginary_mode_cm-1": "185i", "enthalpy_over_the_free_reactants_at_298_K_kJ_mol": {"ωB97M-V": 12.0, "PW6B95-D3(BJ)": 5.7, "PBE0-D3(BJ)": 6.1, "r²SCAN-D4": 3.3, "CCSD(T)": 10.6, "range": "8.7 kJ/mol, of values near zero", "signs": "agree"}, "of_which_zero_point_kJ_mol": 9.0, "entropy_at_298_K_J_mol_K": -209.2, "parting": ["Si–N 2.00 Å, order 0.57"], "forming": ["Mo–N 2.15 Å, order 0.63", "Si–O 1.83 Å, order 0.66"], "charge_on_the_first_reactants_atoms_e": -0.02, "structure_Å": "Mo 0.00 0.00 0.00; Cl -0.97 1.72 1.19; Cl -2.03 -0.87 -0.47; O 0.64 0.74 -1.32; O 0.91 -1.51 0.20; C 1.17 0.00 2.78; H 0.54 0.80 3.21; H 0.61 -0.95 2.79; H 2.07 -0.12 3.41; N 1.59 0.34 1.41; C 2.29 1.62 1.38; H 3.21 1.53 1.98; H 2.57 1.87 0.35; H 1.67 2.42 1.80; Si 2.65 -1.19 0.67; H 2.94 -2.62 0.31; H 3.47 -1.12 1.93; H 3.25 -0.37 -0.40"}], "lowest_complexes_found": [{"what": "the reactants' complex", "enthalpy_over_the_free_reactants_at_298_K_kJ_mol": {"ωB97M-V": -62.9, "PW6B95-D3(BJ)": -59.6, "PBE0-D3(BJ)": -58.0, "r²SCAN-D4": -56.1, "range": "6.8 kJ/mol, 11% of their mean size", "signs": "agree"}, "entropy_at_298_K_J_mol_K": -197.1, "parting": ["Si–N 1.81 Å, order 0.81"], "forming": ["Mo–N 2.31 Å, order 0.42", "Si–O 3.44 Å, order 0.00"], "charge_on_the_first_reactants_atoms_e": -0.2}]}], "rates": {"°C": [100, 200, 300, 400], "log10_rate_constant_cm3_per_molecule_and_s": {"ωB97M-V": [-19.0, -18.5, -18.1, -17.8], "PW6B95-D3(BJ)": [-18.1, -17.8, -17.5, -17.3], "PBE0-D3(BJ)": [-18.2, -17.9, -17.6, -17.4], "r²SCAN-D4": [-17.8, -17.5, -17.3, -17.1], "CCSD(T)": [-18.8, -18.3, -18.0, -17.7], "range": [1.2, 1.0, 0.8, 0.7]}, "ωB97M-V_log10_chance_per_collision": [-9.5, -9.0, -8.7, -8.4], "ωB97M-V_limited_at_300_°C_by": "a saddle", "ωB97M-V_tunnelling_factor_at_the_highest_saddle": [1.0, 1.0, 1.0, 1.0]}, "doubts": ["A single product has to lose its energy in collisions, so at a reactor's low pressure the rate can be far lower, or the product may fall apart in another way."], "run_times": ["search over shapes, conformers and spins, with the learned potential OrbMol-v2, 3 runs (5 to 18 atoms): 20 to 106 s each on 4 vCPUs (AMD EPYC).", "ωB97X-D3(BJ) relaxations and vibrations, and single points in four functionals, in PySCF (5 atoms): 182 s on 8 vCPUs (Intel Xeon).", "ωB97X-D3(BJ) relaxations and vibrations, and single points in four functionals, in PySCF (13 atoms): 245 s on 4 vCPUs (AMD EPYC).", "ωB97X-D3(BJ) relaxations and vibrations, and single points in four functionals, in PySCF (18 atoms): 2,349 s on 16 vCPUs (AMD EPYC).", "search for a reaction's path, with the learned potential OrbMol-v2, 2 runs (18 atoms): 323 to 498 s each on 16 vCPUs (AMD EPYC, Intel Xeon).", "ωB97X-D3(BJ) saddle search and vibrations, and single points in four functionals, in PySCF (18 atoms): 1,015 s on 16 vCPUs (Intel Xeon).", "ωB97X-D3(BJ) relaxation of a complex, its vibrations, and single points in four functionals, in PySCF (18 atoms): 1,316 s on 16 vCPUs (Intel Xeon).", "CCSD(T) in a triple-zeta basis, and MP2 in that and a quadruple-zeta one, in PySCF, 2 runs (18 atoms): 6,081 to 6,586 s each on 32 vCPUs (AMD EPYC).", "CCSD(T) in a triple-zeta basis, and MP2 in that and a quadruple-zeta one, in PySCF, 2 runs (5 to 13 atoms): 304 to 349 s each on 8 vCPUs (AMD EPYC)."]}